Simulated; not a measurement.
{"formula": "Cs(NH3)2NH2", "space_group": "C222_1", "property": "orbital make-up of the electronic states", "method": {"name": "r²SCAN+rVV10, with Löwdin's projections of the states", "program": "our DFT code", "known_error": "In our tests on 61 crystals, our DFT code and VASP agreed within 0.05 eV on a centre and 1 point on a share nine times in ten, but another choice of orbitals often changes a share by 10 to 60% of itself, and typically moves a centre by 0.1 eV, or by 0.3 for an early metal's d and 0.7 for a metal's p."}, "notes": ["Our DFT code projects the states on free atoms' orbitals, made orthogonal by Löwdin's method, and our own script averages over energy, so counts and shares are approximate.", "A shell's centre is the mean energy of the middle 80% of its filled states, over all its element's atoms, and its marks are the means around their 10% and 90% points. Its count includes its share of the bonds, so a formally empty shell has one too.", "What a shell has below the lowest energy that is counted, as in the 2s bands of N, O and F, is left out, so its count can be short.", "Energies are from the valence-band top, and states are counted down to −12 eV, or −17 for Cs 5p. A shell may have gaps between its marks, so its centre is a mean and needn't be a level. Weight in a distant band can pull a mark far out, and the centre too.", "The shares of the highest filled and the lowest empty state are means over any states that are degenerate with them. Those within 0.3 eV can differ, since a flatter band nearby can outweigh that state.", "The empty d shell of Cs isn't projected on, so the other atoms' shares take in part of that weight.", "These states are calculated without spin–orbit coupling, which would split Cs 5p.", "The remaining notes are on the crystal's structure and ground state.", "The gap in r²SCAN+rVV10 is typically 20 to 30% too narrow, by our tests."], "caution": "Some of these results are doubtful; see the notes after them.", "structure": {"cell": {"a": 7.051, "b": 10.128, "c": 7.305}, "sites": [["Cs", "4b", 0, 0.0419, 0.25], ["N", "4a", 0.6582, 0, 0], ["N", "8c", 0.2476, 0.3038, 0.4295], ["H", "8c", 0.0664, 0.4961, 0.8913], ["H", "8c", 0.1184, 0.3272, 0.4837], ["H", "8c", 0.2287, 0.3103, 0.2915], ["H", "8c", 0.2234, 0.294, 0.9598]], "relaxed_in": "r²SCAN+rVV10", "starting_structure": "a guess, made by putting other elements into another crystal's structure, and relaxing or resizing it with learned potentials"}, "values": {"filled_shells": {"Cs 5p": {"electrons_per_atom": 6.0, "centre_eV": -7.95, "lower_mark_eV": -8.5, "upper_mark_eV": -6.9}, "N 2p": {"electrons_per_atom": 4.4, "centre_eV": -4.48, "lower_mark_eV": -7.7, "upper_mark_eV": -0.6}, "H 1s": {"electrons_per_atom": 0.5, "centre_eV": -6.92, "lower_mark_eV": -7.9, "upper_mark_eV": -4.3}}, "shares_within_0.3_eV_of_the_valence_band_top_percent": {"N 2p": 93, "H 1s": 3, "the rest": 4}, "shares_within_0.3_eV_of_the_conduction_band_bottom_percent": {"H 1s": 21, "N 2p": 5, "the rest": 74}, "shares_of_the_highest_filled_state_percent": {"N 2p": 95, "H 1s": 2, "the rest": 3}, "shares_of_the_lowest_empty_state_percent": {"H 1s": 19, "N 2p": 3, "the rest": 78}}, "ground_state": {"method": "r²SCAN+rVV10", "program": "our DFT code", "energy_above_hull_meV_per_atom": 16, "magnetic_order": "none"}, "notes_on_the_results": {"notes": ["The highest energy at which Cs 5p holds most of the states is −7.71 eV, with no empty range between that and the next filled states.", "The rest of the states lies in shells that aren't named, such as most elements' outer s, or in no orbital, as between the atoms. At the conduction-band bottom it is so large that the named shells are a poor description. Most metals' empty p shells aren't projected on, so their neighbours' counts and shares take in part of that weight."]}, "run_times": {"this_property": ["Our DFT code, r²SCAN+rVV10 single point with density of states (24 atoms, 100 k-points, 800-point k-mesh for the density of states): 40 s on 16 vCPUs (Intel Xeon)."]}}